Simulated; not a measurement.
{"fragment": "I", "formula": "I", "covered_by": "I*, about 6.4 a nm²", "face": "Al₃Ti(110)", "about": "Part of a network of reactions for the thermal atomic layer deposition of Al3Ti on itself. The slab was cut from the crystal at rev-vdW-DF2's lattice (a = 3.833, c = 8.610 Å), and is 8.1 Å thick, with its lowest 57% of atoms held and Al outermost. In rev-vdW-DF2 it had the lowest surface energy of 23 endings of 9 low-index faces that aren't polar, each in its smallest cell, at chemical potentials midway between those of the film's equilibria with its two neighbouring solids. In rev-vdW-DF2's tests of this slab with Cl, CO and an adatom, a finer k-mesh than the energies' moved an energy of adsorption by up to 0.03 eV (1.9%), a wider cell (where the site was the same) by 0.007 eV (0.5%), and more held layers by 0.07 eV (4.5%), where the percentages are of those energies' mean size.", "method": "Plane-wave PAW DFT. rev-vdW-DF2 made the structures and vibrations, from starts that learned potentials proposed, and r²SCAN+rVV10, optB88-vdW and RPBE are single points on those structures. optB88-vdW is close kin to rev-vdW-DF2, so their agreement shows little. RPBE has no dispersion, so it binds large fragments too weakly, to the slab and to each other. A star marks what is adsorbed. Energies are electronic, with no zero-point energy unless they say so. PET-MAD ran with D3 dispersion.", "no_result": "In DFT no start left it on the surface with the layer and the slab whole, and with no bond to a spectator that would count here as another species. That doesn't show that it can't bind.", "run_times": ["a search for a fragment's layers with the learned potential PET-MAD (102 atoms): 2,331 s on 16 vCPUs (AMD EPYC).", "anneals by molecular dynamics, and relaxations with a learned potential, and not DFT, 2 runs (93 to 94 atoms): 115 to 126 s each on one shared H100.", "relaxations with a learned potential, and not DFT, 3 runs (93 to 94 atoms): 1 to 3 s each on one shared H100.", "rev-vdW-DF2 relaxation of a slab, 16 runs (93 to 94 atoms): 80 to 374 s each on 16 vCPUs (AMD EPYC, Intel Xeon).", "rev-vdW-DF2 single point on a slab, with a search for lower electronic states, 2 runs (93 atoms): 19 to 282 s each on 16 vCPUs (AMD EPYC).", "a search for a fragment's poses with the learned potential PET-MAD (85 atoms): 57 s on 16 vCPUs (AMD EPYC).", "a search for a fragment's poses among spectators with the learned potential PET-MAD (94 atoms): 363 s on 16 vCPUs (Intel Xeon).", "r²SCAN+rVV10 single point on a slab, with a search for lower electronic states (93 atoms): 163 s on 16 vCPUs (AMD EPYC).", "optB88-vdW single point on a slab, with a search for lower electronic states (93 atoms): 54 s on 16 vCPUs (AMD EPYC).", "RPBE single point on a slab, with a search for lower electronic states (93 atoms): 51 s on 16 vCPUs (AMD EPYC)."]}